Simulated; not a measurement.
{"series": "Diffusion of Be along interfaces of Ir (fcc)", "what_changes": "the liner or cap", "about": "These values are gathered from the members' own records, and the series may have further members that aren't given here. A pair of members is compared in the methods that have both. The methods disagree on it if two put it in opposite orders, each by more than any stated margin, and it's otherwise too close to tell if one is within that margin. Signs are counted likewise. A percentage is null where the mean size is within the margin. Agreement between methods doesn't show that they're right.", "quantities": [{"quantity": "activation energy in the easiest direction, in eV", "methods_and_checks": ["r²SCAN forms and saddles in the DFT code, from a learned potential's search, with the other methods as single points on those structures, scaled to their own lattices. They're at 0 K, with one defect in a small periodic cell. Each activation energy counts from the lowest state in its own cell, so an interface that binds the mover can have a higher one than the crystal and still carry more. H, B, C, N and O were made to travel only as interstitials. Guests weren't tried inside the liner or cap. This sort missed its lab check, of activation energies along wires' interfaces. Differences between liners or caps were off by 0.39 eV, or 128% of their measured size. Real liners and caps are often amorphous, and ours are crystals."], "members": [{"member": "coincidence interface of Ir(111) with O-terminated α-quartz SiO2(0001)", "note": "For Be as an interstitial, or on a site beside an interstitial Ir atom, at the interface: the host can rebuild around it into a structure that is 0.16 eV lower in r²SCAN, at the relaxations' settings. That was set aside, so its forms here are only metastable, and a route through rebuilt ones might have a lower top.", "r²SCAN": 2.19, "PBEsol": 1.96, "RPBE": 1.78}, {"member": "coincidence interface of Ir(111) with Ti-terminated TiN(111)", "note": "For Be in place of Ir, with one Ir vacancy, at the interface: the host can rebuild around it into a structure that is 0.89 eV lower in r²SCAN, at the relaxations' settings. That was set aside, so its forms here are only metastable, and a route through rebuilt ones might have a lower top.", "r²SCAN": 3.52, "PBEsol": 3.57, "RPBE": 3.29}], "agreement": {"margin": 0.05, "all methods": {"on_each_member's_sign": {"agree": 2, "disagree": 0}, "on_each_pair's_order": {"agree": 1, "disagree": 0}}, "PBEsol against r²SCAN": {"on_each_member's_sign": {"agree": 2, "disagree": 0}, "on_each_pair's_order": {"agree": 1, "disagree": 0}, "mean_difference": -0.09, "mean_absolute_difference_as_percent_of_the_mean_size": 4.9, "mean_absolute_difference_in_changes_between_members_as_percent_of_their_mean_size": 21.1}, "RPBE against r²SCAN": {"on_each_member's_sign": {"agree": 2, "disagree": 0}, "on_each_pair's_order": {"agree": 1, "disagree": 0}, "mean_difference": -0.32, "mean_absolute_difference_as_percent_of_the_mean_size": 11.2, "mean_absolute_difference_in_changes_between_members_as_percent_of_their_mean_size": 13.5}}}, {"quantity": "segregation energy of the lowest state, in eV (negative where it's bound)", "methods_and_checks": ["r²SCAN forms and saddles in the DFT code, from a learned potential's search, with the other methods as single points on those structures, scaled to their own lattices. They're at 0 K, with one defect in a small periodic cell. Each activation energy counts from the lowest state in its own cell, so an interface that binds the mover can have a higher one than the crystal and still carry more. H, B, C, N and O were made to travel only as interstitials. Guests weren't tried inside the liner or cap. This sort missed its lab check, of activation energies along wires' interfaces. Differences between liners or caps were off by 0.39 eV, or 128% of their measured size. Real liners and caps are often amorphous, and ours are crystals."], "members": [{"member": "coincidence interface of Ir(111) with O-terminated α-quartz SiO2(0001)", "note": "For Be as an interstitial, or on a site beside an interstitial Ir atom, at the interface: the host can rebuild around it into a structure that is 0.16 eV lower in r²SCAN, at the relaxations' settings. That was set aside, so its forms here are only metastable, and a route through rebuilt ones might have a lower top.", "r²SCAN": -4.28, "PBEsol": -3.88, "RPBE": -3.6}, {"member": "coincidence interface of Ir(111) with Ti-terminated TiN(111)", "note": "For Be in place of Ir, with one Ir vacancy, at the interface: the host can rebuild around it into a structure that is 0.89 eV lower in r²SCAN, at the relaxations' settings. That was set aside, so its forms here are only metastable, and a route through rebuilt ones might have a lower top.", "r²SCAN": -0.16, "PBEsol": -0.15, "RPBE": -0.16}], "agreement": {"margin": 0.05, "all methods": {"on_each_member's_sign": {"agree": 2, "disagree": 0}, "on_each_pair's_order": {"agree": 1, "disagree": 0}}, "PBEsol against r²SCAN": {"on_each_member's_sign": {"agree": 2, "disagree": 0}, "on_each_pair's_order": {"agree": 1, "disagree": 0}, "mean_difference": 0.205, "mean_absolute_difference_as_percent_of_the_mean_size": 9.2, "mean_absolute_difference_in_changes_between_members_as_percent_of_their_mean_size": 9.5}, "RPBE against r²SCAN": {"on_each_member's_sign": {"agree": 2, "disagree": 0}, "on_each_pair's_order": {"agree": 1, "disagree": 0}, "mean_difference": 0.34, "mean_absolute_difference_as_percent_of_the_mean_size": 15.3, "mean_absolute_difference_in_changes_between_members_as_percent_of_their_mean_size": 16.5}}}, {"quantity": "activation energy in the easiest direction less the perfect crystal's, in eV", "methods_and_checks": ["r²SCAN forms and saddles in the DFT code, from a learned potential's search, with the other methods as single points on those structures, scaled to their own lattices. They're at 0 K, with one defect in a small periodic cell. Each activation energy counts from the lowest state in its own cell, so an interface that binds the mover can have a higher one than the crystal and still carry more. H, B, C, N and O were made to travel only as interstitials. Guests weren't tried inside the liner or cap. This sort missed its lab check, of activation energies along wires' interfaces. Differences between liners or caps were off by 0.39 eV, or 128% of their measured size. Real liners and caps are often amorphous, and ours are crystals."], "members": [{"member": "coincidence interface of Ir(111) with O-terminated α-quartz SiO2(0001)", "note": "For Be as an interstitial, or on a site beside an interstitial Ir atom, at the interface: the host can rebuild around it into a structure that is 0.16 eV lower in r²SCAN, at the relaxations' settings. That was set aside, so its forms here are only metastable, and a route through rebuilt ones might have a lower top.", "r²SCAN": -1.32, "PBEsol": -1.9, "RPBE": -1.51}, {"member": "coincidence interface of Ir(111) with Ti-terminated TiN(111)", "note": "For Be in place of Ir, with one Ir vacancy, at the interface: the host can rebuild around it into a structure that is 0.89 eV lower in r²SCAN, at the relaxations' settings. That was set aside, so its forms here are only metastable, and a route through rebuilt ones might have a lower top.", "r²SCAN": 0.0, "PBEsol": -0.29, "RPBE": -0.01}], "agreement": {"margin": 0.05, "all methods": {"on_each_member's_sign": {"agree": 1, "disagree": 0, "too_close_to_tell": 1}, "on_each_pair's_order": {"agree": 1, "disagree": 0}}, "PBEsol against r²SCAN": {"on_each_member's_sign": {"agree": 1, "disagree": 0, "too_close_to_tell": 1}, "on_each_pair's_order": {"agree": 1, "disagree": 0}, "mean_difference": -0.435, "mean_absolute_difference_as_percent_of_the_mean_size": 65.9, "mean_absolute_difference_in_changes_between_members_as_percent_of_their_mean_size": 22.0}, "RPBE against r²SCAN": {"on_each_member's_sign": {"agree": 1, "disagree": 0, "too_close_to_tell": 1}, "on_each_pair's_order": {"agree": 1, "disagree": 0}, "mean_difference": -0.1, "mean_absolute_difference_as_percent_of_the_mean_size": 15.2, "mean_absolute_difference_in_changes_between_members_as_percent_of_their_mean_size": 13.6}}}, {"quantity": "activation energy of that mover's dilute flux in the easiest direction less the perfect crystal's, in eV (with the segregation energy counted)", "methods_and_checks": ["r²SCAN forms and saddles in the DFT code, from a learned potential's search, with the other methods as single points on those structures, scaled to their own lattices. They're at 0 K, with one defect in a small periodic cell. Each activation energy counts from the lowest state in its own cell, so an interface that binds the mover can have a higher one than the crystal and still carry more. H, B, C, N and O were made to travel only as interstitials. Guests weren't tried inside the liner or cap. This sort missed its lab check, of activation energies along wires' interfaces. Differences between liners or caps were off by 0.39 eV, or 128% of their measured size. Real liners and caps are often amorphous, and ours are crystals."], "members": [{"member": "coincidence interface of Ir(111) with O-terminated α-quartz SiO2(0001)", "note": "For Be as an interstitial, or on a site beside an interstitial Ir atom, at the interface: the host can rebuild around it into a structure that is 0.16 eV lower in r²SCAN, at the relaxations' settings. That was set aside, so its forms here are only metastable, and a route through rebuilt ones might have a lower top.", "r²SCAN": -5.6, "PBEsol": -5.78, "RPBE": -5.11}, {"member": "coincidence interface of Ir(111) with Ti-terminated TiN(111)", "note": "For Be in place of Ir, with one Ir vacancy, at the interface: the host can rebuild around it into a structure that is 0.89 eV lower in r²SCAN, at the relaxations' settings. That was set aside, so its forms here are only metastable, and a route through rebuilt ones might have a lower top.", "r²SCAN": -0.16, "PBEsol": -0.44, "RPBE": -0.17}], "agreement": {"margin": 0.05, "all methods": {"on_each_member's_sign": {"agree": 2, "disagree": 0}, "on_each_pair's_order": {"agree": 1, "disagree": 0}}, "PBEsol against r²SCAN": {"on_each_member's_sign": {"agree": 2, "disagree": 0}, "on_each_pair's_order": {"agree": 1, "disagree": 0}, "mean_difference": -0.23, "mean_absolute_difference_as_percent_of_the_mean_size": 8.0, "mean_absolute_difference_in_changes_between_members_as_percent_of_their_mean_size": 1.8}, "RPBE against r²SCAN": {"on_each_member's_sign": {"agree": 2, "disagree": 0}, "on_each_pair's_order": {"agree": 1, "disagree": 0}, "mean_difference": 0.24, "mean_absolute_difference_as_percent_of_the_mean_size": 8.7, "mean_absolute_difference_in_changes_between_members_as_percent_of_their_mean_size": 9.2}}}]}